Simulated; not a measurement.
{"material": "P6/mmm NdGa₂(0001) on P-6m2 InSe(0001)", "family": "metals on semiconductors and insulators", "design": {"substrate": "InSe P-6m2", "film": "NdGa2", "fit": 1}, "method": "One abrupt interface between two stoichiometric slabs in vacuum, at 0 K, with the film strained to the substrate. Indices are on the axes of each space group's standard setting. Each crystal was relaxed beforehand in r²SCAN+rVV10 in VASP. The learned potential PET-MAD ranked its faces and endings, and with D3 chose the arrangement, and but for magnetic metals and some other magnets set the film's thinning and inner displacements and each slab's far face, which DFT holds as they are. r²SCAN+rVV10 in our DFT code (PAW, 480 eV, dipole correction) relaxed up to 6 Å on each side of the interface, and the same atoms of each slab alone, for up to three pairs of endings. The values are those of the pair with the highest work of separation less the cost of its two cuts, which is the potential's less what the bare slabs gain in DFT. Band edges are those of the unstrained bulk crystals in HSE06, plus any spin–orbit shift from r²SCAN in VASP, lined up by the atoms' potentials in each slab's middle, and followed to the interface along any field there.", "check_against_measurements": {"summary": "The barriers were compared with published measurements on 249 pairs, whatever face was measured and with a pair's two barriers related by its measured gap, and were 0.45 eV off for electrons and 0.53 for holes (root mean square), with the largest misses on wide gaps. Their differences between two substrates under one metal beat predicting none, though for electrons only narrowly without the gaps of over 5 eV, but those between two metals on one substrate didn't: they were 0.44 eV off against 0.38, though 70% of those measured at 0.2 eV or more had the right sign. The works were compared with those of 62 pairs, mostly from liquid drops on ceramics or glass and then raised by 28% (the median by which the solid metals' calculated surface energies exceed their liquids' measured surface tensions), and were 0.76 J/m² too high on average, most of all on nitrides, SiC and diamond, and their differences were worse than predicting none (1.04 against 0.54 J/m²). The dipole is unchecked. Where two metals' barriers were calculated to differ by 0.65 eV or more, the measured difference was typically a third of that, so a ranking of metals is the calculation's, and may not hold in real contacts. The 25 electron barriers that were calculated at 0.6 eV or less, with 1.5 eV or more for holes, were 0.5 eV too low on average. About a fifth of the library was added after this comparison: most of its magnets, ordered alloys and semimetals, every crystal of over 24 atoms, and those with Pr, Nd or a noble gas. Eleven electron barriers with those metals, seven of them Cr's, were then 0.77 eV off, or 0.43 without Cr on BN, which was 2.2 eV too low. Three more were stopped unfinished.", "properties": {"electron barrier": {"bar": "missed, with an error in a change of substrate of 0.63 eV, against a bar of 0.40 and 1.31 for predicting no change", "least_change_taken_as_resolved": "0.65 eV"}, "hole barrier": {"bar": "missed, with an error in a change of substrate of 0.80 eV, against a bar of 0.40 and 1.71 for predicting no change", "least_change_taken_as_resolved": "0.8 eV"}}, "failed": {"a barrier's change between two metals on one substrate": "an error of 0.44 eV, against a bar of 0.40 and 0.38 for predicting no change", "work of separation": "an error in a change of 1.04 J/m², against a bar of 0.45 and 0.54 for predicting no change"}}, "known_limit": "Against measurements of liquid metals on crystals with a gap, this method's works of separation did worse than predicting no change. They are those of ideal, clean faces, and can be many times the measured ones, above all on diamond, SiC and nitrides.", "warnings": ["The 4f electrons of Nd are held in the core, as for a trivalent atom, by pslibrary's PAW files with an added f projector that was set by agreement with VASP.", "Nothing tests how far the two crystals would react in time, or whether this interface could be grown. Other faces, endings or oxygen contents can give very different values."], "caution": "Some of these results are doubtful; see the notes after them.", "substrate": {"formula": "InSe", "space_group": "P-6m2", "lattice_lengths_A": [4.026, 4.026, 16.891], "face": "(0001)", "cells_in_the_ending": 1, "outer_planes_before_relaxing": "Se, In at 1.3 Å", "on_the_relaxed_bare_face": "each element's outermost atom lies at a depth of 0.0 Å for Se and 1.3 Å for In", "hse06_gap_eV": 1.1, "r2scan_rvv10_gap_without_spin_orbit_coupling_eV": 0.79, "spin_orbit_coupling_included": true, "bare_ionisation_energy_eV": 5.66, "bare_electron_affinity_eV": 4.56}, "film": {"formula": "NdGa2", "space_group": "P6/mmm", "lattice_lengths_A": [4.232, 4.232, 4.293], "face": "(0001)", "cells_in_the_ending": 1, "outer_planes_before_relaxing": "Nd, Ga₂ at 2.1 Å", "on_the_relaxed_bare_face": "each element's outermost atom lies at a depth of 0.0 Å for Nd and 2.0 Å for Ga", "note": "The lattice lengths are the unstrained crystal's, and the bare levels the strained film's.", "bare_work_function_eV": 3.32}, "fit": "1 cell of NdGa₂(0001) on 1 of InSe(0001), with [2-1-10] along [11-20], in 14.0 Å² and 25 atoms; the film is strained by −4.9% and −4.9% in the plane and +5.7% along its normal", "values": {"electron_barrier_eV": 0.6, "hole_barrier_eV": 0.5, "work_of_separation_J_per_m2": 2.36, "shortest_distance_across_A": 2.95, "interface_dipole_eV": -1.84}, "standard_errors": {}, "definitions": {"electron_barrier_eV": "The substrate's conduction edge less the Fermi level.", "hole_barrier_eV": "The Fermi level less the substrate's valence edge.", "work_of_separation_J_per_m2": "The energy to part the interface into two relaxed slabs, with the film still strained.", "shortest_distance_across_A": "The shortest distance between an atom of the substrate and one of the film.", "interface_dipole_eV": "How far joining raises the film's levels against the substrate's, from where a common vacuum level puts them."}, "search": ["the learned potential PET-MAD, with D3's dispersion, relaxed 32 placings of 2 pairs of endings, and has a work of separation of 2.24 J/m² for this one", "InSe ends, before relaxing and in one cell of its face, in Se, In at 1.3 Å", "NdGa₂ ends, before relaxing and in one cell of its face, in Nd, Ga₂ at 2.1 Å", "the potential has no spin, and was given La in place of Nd"], "other_endings": [], "bonding": "shortest distance across 2.95 Å (Nd–Se, the film's atom first); contacts within 1.17 times their covalent radii and 0.7 Å of both atoms' shortest: Nd–Se 21.4 per nm² at 2.95–2.99 Å", "structure": {"cell_A": [[4.026, 0.0, 0.0], [-2.013, 3.487, 0.0], [0.0, 0.0, 57.6]], "symbols": "Se In In Se Se In In Se Se In In Se Se In In Se Ga Ga Nd Ga Ga Nd Ga Ga Nd", "substrate_atoms": 16, "positions_from_the_learned_potential_A": [[0.0, 0.01, 6.68], [0.0, 2.33, 7.95], [0.0, 2.32, 10.74], [0.0, 0.0, 12.01], [2.01, 1.16, 15.13], [0.0, 0.0, 16.4], [0.0, 0.0, 19.19], [2.01, 1.16, 20.45], [0.0, 0.0, 23.58], [0.0, 2.32, 24.84], [0.0, 2.32, 27.63], [0.0, 0.0, 28.9], [2.01, 1.16, 32.02], [0.02, 0.01, 33.34], [-0.74, 1.92, 35.71], [1.14, 3.01, 37.61], [1.13, 0.68, 50.92], [1.13, 3.01, 50.92], [-0.88, 1.86, 48.76], [1.13, 0.7, 46.47], [1.13, 3.02, 46.47], [-0.88, 1.86, 44.14], [1.13, 0.69, 41.67], [1.13, 3.01, 41.99], [-0.89, 1.85, 39.56]], "relaxed_positions_A": [[0.0, 0.01, 6.68], [0.0, 2.33, 7.95], [0.0, 2.32, 10.74], [0.0, 0.0, 12.01], [2.01, 1.16, 15.13], [0.0, 0.0, 16.4], [0.0, 0.0, 19.19], [2.01, 1.16, 20.45], [0.0, 0.0, 23.58], [0.0, 2.32, 24.84], [0.0, 2.32, 27.63], [0.0, 0.0, 28.9], [2.01, 1.16, 32.02], [0.01, 0.01, 33.34], [-0.67, 1.95, 35.68], [1.18, 3.02, 37.65], [1.15, 0.68, 50.64], [1.15, 3.01, 50.64], [-0.86, 1.86, 48.48], [1.15, 0.7, 46.19], [1.15, 3.02, 46.19], [-0.86, 1.86, 43.98], [1.15, 0.7, 41.56], [1.15, 3.02, 41.94], [-0.86, 1.87, 39.51]], "largest_force_eV_per_A": 0.027}, "notes_on_the_results": {"warnings": ["The joined cell has rearranged, moving an atom of In in InSe by 2.1 Å, and another search could end elsewhere."]}, "run_times": ["structure search with the learned potential PET-MAD and D3 (25 atoms): 79 s on 16 vCPUs (AMD EPYC).", "r²SCAN+rVV10 potentials and edges of a bulk crystal in our DFT code (8 atoms): 7 s on 16 vCPUs (AMD EPYC).", "HSE06 band edges of a bulk crystal in our DFT code (8 atoms): 10 s on 16 vCPUs (AMD EPYC).", "r²SCAN+rVV10 relaxation of a slab in our DFT code, 3 runs (9 to 25 atoms): 26 to 213 s each on 16 vCPUs (Intel Xeon).", "r²SCAN+rVV10 single point of a slab in our DFT code, 3 runs (9 to 25 atoms): 13 to 196 s each on 16 vCPUs (Intel Xeon)."]}